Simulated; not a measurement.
{"formula": "Fr2LiAsS4", "space_group": "Cmc2_1", "property": "Bader charges", "method": {"name": "r²SCAN+rVV10, with Bader's analysis of the density", "program": "our DFT code", "known_error": "In our tests on over 100 crystals, our DFT code's and VASP's mean charges of an element differed by 0.01 e in the median, and by about 0.3 e at most, in perchlorates, where our DFT code's match a calculation with all the electrons."}, "notes": ["A Bader charge is not an oxidation state: in a salt it's usually smaller, and in an alloy it also counts how the atoms share the space.", "Our own script averages the atoms' charges, and gives any maximum of the density on a bond between two like atoms of a non-metal or metalloid to those atoms.", "The values leave out spin–orbit coupling.", "The remaining notes are on the crystal's structure and ground state.", "Nearly all the compounds of Fr from which the hull is built are copies of like elements' compounds, so a missing competing phase is likelier than usual.", "The gap in r²SCAN+rVV10 is typically 20 to 30% too narrow, by our tests."], "values": {"mean_charges_e": {"Fr": 0.83, "Li": 0.89, "As": 1.23, "S": -0.95}, "mean_basin_volumes_Å3": {"Fr": 42.7, "Li": 3.7, "As": 14.4, "S": 35.2}}, "structure": {"cell": {"a": 7.149, "b": 13.835, "c": 9.873}, "sites": [["Fr", "4a", 0, 0.0648, 0], ["Fr", "4a", 0, 0.3802, 0.1373], ["Li", "4a", 0, 0.2169, 0.43], ["As", "4a", 0, 0.3196, 0.7009], ["S", "4a", 0, 0.1641, 0.6692], ["S", "4a", 0, 0.3825, 0.4985], ["S", "8b", 0.2474, 0.3694, 0.8063]], "relaxed_in": "r²SCAN+rVV10", "starting_structure": "a guess, made by putting other elements into another crystal's structure, with its cell estimated from like compounds, by learned potentials and a fit to DFT's volumes"}, "ground_state": {"method": "r²SCAN+rVV10", "program": "our DFT code", "energy_above_hull_meV_per_atom": 0, "magnetic_order": "none"}, "run_times": {"this_property": ["Our DFT code, r²SCAN+rVV10 single point with Bader charges (16 atoms, 108 k-points): 36 s on 16 vCPUs (Intel Xeon)."]}}